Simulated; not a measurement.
{"material": "C2/m TaAs₂(10-1) on P2₁2₁2₁ Ag₂SiO₃(001)", "family": "metals on semiconductors and insulators", "design": {"substrate": "Ag2SiO3", "film": "TaAs2", "fit": 1}, "method": "One abrupt interface between two stoichiometric slabs in vacuum, at 0 K, with the film strained to the substrate. Indices are on the axes of each space group's standard setting. Each crystal was relaxed beforehand in r²SCAN+rVV10 in VASP. The learned potential PET-MAD ranked its faces and endings, and with D3 chose the arrangement, and but for magnetic metals and some other magnets set the film's thinning and inner displacements and each slab's far face, which DFT holds as they are. r²SCAN+rVV10 in our DFT code (PAW, 480 eV, dipole correction) relaxed up to 6 Å on each side of the interface, and the same atoms of each slab alone, for up to three pairs of endings. The values are those of the pair with the highest work of separation less the cost of its two cuts, which is the potential's less what the bare slabs gain in DFT. Band edges are those of the unstrained bulk crystals in HSE06, plus any spin–orbit shift from r²SCAN in VASP, lined up by the atoms' potentials in each slab's middle, and followed to the interface along any field there.", "check_against_measurements": {"summary": "The barriers were compared with published measurements on 249 pairs, whatever face was measured and with a pair's two barriers related by its measured gap, and were 0.45 eV off for electrons and 0.53 for holes (root mean square), with the largest misses on wide gaps. Their differences between two substrates under one metal beat predicting none, though for electrons only narrowly without the gaps of over 5 eV, but those between two metals on one substrate didn't: they were 0.44 eV off against 0.38, though 70% of those measured at 0.2 eV or more had the right sign. The works were compared with those of 62 pairs, mostly from liquid drops on ceramics or glass and then raised by 28% (the median by which the solid metals' calculated surface energies exceed their liquids' measured surface tensions), and were 0.76 J/m² too high on average, most of all on nitrides, SiC and diamond, and their differences were worse than predicting none (1.04 against 0.54 J/m²). The dipole is unchecked. Where two metals' barriers were calculated to differ by 0.65 eV or more, the measured difference was typically a third of that, so a ranking of metals is the calculation's, and may not hold in real contacts. The 25 electron barriers that were calculated at 0.6 eV or less, with 1.5 eV or more for holes, were 0.5 eV too low on average. About a fifth of the library was added after this comparison: most of its magnets, ordered alloys and semimetals, every crystal of over 24 atoms, and those with Pr, Nd or a noble gas. Eleven electron barriers with those metals, seven of them Cr's, were then 0.77 eV off, or 0.43 without Cr on BN, which was 2.2 eV too low. Three more were stopped unfinished.", "properties": {"electron barrier": {"bar": "missed, with an error in a change of substrate of 0.63 eV, against a bar of 0.40 and 1.31 for predicting no change", "least_change_taken_as_resolved": "0.65 eV"}, "hole barrier": {"bar": "missed, with an error in a change of substrate of 0.80 eV, against a bar of 0.40 and 1.71 for predicting no change", "least_change_taken_as_resolved": "0.8 eV"}}, "failed": {"a barrier's change between two metals on one substrate": "an error of 0.44 eV, against a bar of 0.40 and 0.38 for predicting no change", "work of separation": "an error in a change of 1.04 J/m², against a bar of 0.45 and 0.54 for predicting no change"}}, "known_limit": "Against measurements of liquid metals on crystals with a gap, this method's works of separation did worse than predicting no change. They are those of ideal, clean faces, and can be many times the measured ones, above all on diamond, SiC and nitrides.", "warnings": ["Nothing tests how far the two crystals would react in time, or whether this interface could be grown. Other faces, endings or oxygen contents can give very different values."], "caution": "Some of these results are doubtful; see the notes after them.", "substrate": {"formula": "Ag2SiO3", "space_group": "P2_12_12_1", "lattice_lengths_A": [4.551, 6.998, 9.953], "face": "(001)", "cells_in_the_ending": 1, "outer_planes_before_relaxing": "Ag, O at 0.7 Å, Ag at 1.6 Å, SiO₂ at 2.3 Å", "on_the_relaxed_bare_face": "each element's outermost atom lies at a depth of 0.0 Å for Ag, 0.3 Å for O and 1.8 Å for Si", "hse06_gap_eV": 2.02, "r2scan_rvv10_gap_without_spin_orbit_coupling_eV": 0.99, "spin_orbit_coupling_included": true, "bare_ionisation_energy_eV": 5.97, "bare_electron_affinity_eV": 3.95}, "film": {"formula": "TaAs2", "space_group": "C2/m", "lattice_lengths_A": [9.348, 3.406, 7.78], "face": "(10-1)", "cells_in_the_ending": 1, "outer_planes_before_relaxing": "As, As at 0.6 Å, Ta at 1.2 Å, Ta at 1.7 Å", "on_the_relaxed_bare_face": "each element's outermost atom lies at a depth of 0.0 Å for As and 1.2 Å for Ta", "note": "The lattice lengths are the unstrained crystal's, and the bare levels the strained film's.", "bare_work_function_eV": 5.21}, "fit": "2 cells of TaAs₂(10-1) on 2 of Ag₂SiO₃(001), with [010] along [010], in 63.7 Å² and 168 atoms; the film is strained by +4.6% and +2.7% in the plane and −1.7% along its normal", "values": {"electron_barrier_eV": 0.32, "hole_barrier_eV": 1.7, "work_of_separation_J_per_m2": 1.77, "shortest_distance_across_A": 1.98, "interface_dipole_eV": 0.94}, "standard_errors": {"electron_barrier_eV": 0.05, "hole_barrier_eV": 0.05, "interface_dipole_eV": 0.05}, "definitions": {"electron_barrier_eV": "The substrate's conduction edge less the Fermi level.", "hole_barrier_eV": "The Fermi level less the substrate's valence edge.", "work_of_separation_J_per_m2": "The energy to part the interface into two relaxed slabs, with the film still strained.", "shortest_distance_across_A": "The shortest distance between an atom of the substrate and one of the film.", "interface_dipole_eV": "How far joining raises the film's levels against the substrate's, from where a common vacuum level puts them.", "standard_errors": "Rough allowances for tied endings, a field in a slab, charge in r²SCAN's bands or a semimetal's gap on the k-mesh. They aren't statistical, and leave out the method's own error."}, "search": ["the learned potential PET-MAD, with D3's dispersion, relaxed 32 placings, and has a work of separation of 1.93 J/m² for this one", "Ag₂SiO₃ ends, before relaxing and in one cell of its face, in Ag, O at 0.7 Å, Ag at 1.6 Å, SiO₂ at 2.3 Å", "TaAs₂ ends, before relaxing and in one cell of its face, in As, As at 0.6 Å, Ta at 1.2 Å, Ta at 1.7 Å"], "other_endings": [], "bonding": "shortest distance across 1.98 Å (Ta–O, the film's atom first); contacts within 1.17 times their covalent radii and 0.7 Å of both atoms' shortest: Ta–O 3.1 per nm² at 1.98–2.19 Å, As–Ag 11.0 per nm² at 2.54–3.06 Å, Ta–Ag 3.1 per nm² at 2.92–3.22 Å", "structure": {"cell_A": [[0.0, 6.998, 0.0], [-9.102, 0.0, 0.0], [0.0, 0.0, 51.84]], "symbols": "Ag O Ag Si O O O O Si Ag O Ag Ag O Ag Si O O O O Si Ag O Ag Ag O Ag Si O O O O Si Ag O Ag Ag O Ag Si O O O O Si Ag O Ag Ag O Ag Si O O O O Si Ag O Ag Ag O Ag Si O O O O Si Ag O Ag Ag O Ag Si O O O O Si Ag O Ag Ag O Ag Si O O O O Si Ag O Ag Ag O Ag Si O O O O Si Ag O Ag Ag O Ag Si O O O O Si Ag O Ag As As Ta Ta As As As As Ta Ta As As As As Ta Ta As As As As Ta Ta As As As As Ta Ta As As As As Ta Ta As As As As Ta Ta As As As As Ta Ta As As", "substrate_atoms": 120, "positions_from_the_learned_potential_A": [[-2.32, 3.84, 6.75], [-3.69, 5.48, 6.74], [-4.53, 2.42, 8.21], [-4.27, 5.89, 8.15], [-0.84, 4.68, 8.54], [-0.44, 0.31, 8.36], [-2.69, 3.05, 9.42], [-3.14, 5.72, 9.4], [-2.05, 4.51, 9.66], [-1.81, 0.87, 10.03], [-1.36, 4.66, 11.12], [-4.49, 2.83, 11.22], [-0.04, 6.36, 11.68], [-3.17, 1.08, 11.85], [-2.72, 4.43, 12.79], [-2.51, 0.98, 13.33], [-1.38, 2.18, 13.45], [-1.86, 6.54, 13.6], [-4.14, 3.96, 14.32], [-3.65, 1.32, 14.48], [-0.23, 2.52, 14.59], [-0.45, 6.07, 15.13], [-0.93, 2.43, 16.06], [-2.37, 4.16, 16.17], [-2.18, 0.66, 16.74], [-3.62, 5.93, 16.84], [-4.1, 2.57, 17.77], [-4.32, 6.01, 18.31], [-0.9, 4.82, 18.43], [-0.41, 0.46, 18.58], [-2.69, 3.04, 19.3], [-3.18, 5.68, 19.45], [-2.04, 4.48, 19.57], [-1.83, 0.93, 20.11], [-1.35, 4.57, 21.04], [-4.45, 2.84, 21.14], [-0.1, 6.33, 21.71], [-3.2, 1.07, 21.82], [-2.72, 4.43, 22.75], [-2.51, 0.98, 23.29], [-1.38, 2.18, 23.4], [-1.86, 6.54, 23.55], [-4.14, 3.96, 24.28], [-3.65, 1.32, 24.43], [-0.23, 2.52, 24.55], [-0.45, 6.07, 25.09], [-0.94, 2.43, 26.01], [-2.35, 4.19, 26.15], [-2.12, 0.66, 26.7], [-3.58, 5.97, 26.77], [-4.07, 2.51, 27.7], [-4.25, 5.92, 28.26], [-0.71, 4.7, 28.65], [-0.44, 0.33, 28.94], [-2.37, 2.82, 29.07], [-3.11, 5.39, 29.31], [-1.97, 4.27, 29.63], [-2.79, 0.93, 30.16], [-1.57, 4.36, 31.22], [-0.66, 6.62, 31.31], [-6.87, 3.84, 6.75], [-8.24, 5.48, 6.74], [-9.08, 2.42, 8.21], [-8.83, 5.89, 8.15], [-5.39, 4.68, 8.54], [-4.99, 0.31, 8.36], [-7.24, 3.05, 9.42], [-7.69, 5.72, 9.4], [-6.6, 4.51, 9.66], [-6.36, 0.87, 10.03], [-5.91, 4.66, 11.12], [-9.04, 2.83, 11.22], [-4.59, 6.36, 11.68], [-7.72, 1.08, 11.85], [-7.27, 4.43, 12.79], [-7.06, 0.98, 13.33], [-5.93, 2.18, 13.45], [-6.41, 6.54, 13.6], [-8.69, 3.96, 14.32], [-8.2, 1.32, 14.48], [-4.78, 2.52, 14.59], [-5.0, 6.07, 15.13], [-5.48, 2.43, 16.06], [-6.92, 4.16, 16.17], [-6.73, 0.66, 16.74], [-8.17, 5.93, 16.84], [-8.66, 2.57, 17.77], [-8.87, 6.01, 18.31], [-5.45, 4.82, 18.43], [-4.97, 0.46, 18.58], [-7.24, 3.04, 19.3], [-7.73, 5.68, 19.45], [-6.6, 4.48, 19.57], [-6.38, 0.93, 20.11], [-5.9, 4.57, 21.04], [-9.0, 2.84, 21.14], [-4.65, 6.33, 21.71], [-7.75, 1.07, 21.82], [-7.27, 4.43, 22.75], [-7.06, 0.98, 23.29], [-5.93, 2.18, 23.4], [-6.41, 6.54, 23.55], [-8.69, 3.96, 24.28], [-8.2, 1.32, 24.43], [-4.78, 2.52, 24.55], [-5.0, 6.07, 25.09], [-5.49, 2.41, 26.01], [-6.94, 4.24, 26.07], [-6.72, 0.64, 26.69], [-8.28, 6.03, 26.89], [-8.64, 2.56, 27.64], [-8.82, 5.99, 28.43], [-5.38, 4.73, 28.22], [-4.82, 0.34, 28.76], [-7.08, 2.9, 29.05], [-7.53, 5.61, 29.37], [-6.48, 4.35, 29.4], [-9.07, 2.13, 30.49], [-5.75, 4.4, 30.83], [-6.44, 0.87, 30.33], [-4.48, 0.93, 45.1], [-0.86, 0.93, 44.62], [-2.69, 6.18, 43.99], [-5.76, 6.18, 43.5], [-7.86, 0.93, 43.23], [-4.06, 0.93, 42.33], [-1.38, 6.18, 41.71], [-6.67, 6.18, 41.05], [-8.68, 0.93, 40.59], [-2.65, 4.43, 40.02], [-4.69, 6.18, 39.51], [-0.86, 6.17, 38.87], [-7.39, 0.94, 38.16], [-3.56, 0.92, 37.51], [-5.6, 6.18, 37.0], [-8.66, 6.17, 36.46], [-1.59, 0.93, 36.02], [-6.89, 0.93, 35.35], [-4.2, 6.13, 34.65], [-0.44, 6.18, 33.94], [-2.46, 0.94, 33.56], [-5.54, 4.42, 32.78], [-7.41, 6.28, 32.45], [-3.75, 6.35, 31.97], [-4.48, 4.43, 45.1], [-0.86, 4.43, 44.62], [-2.69, 2.68, 43.99], [-5.76, 2.68, 43.5], [-7.86, 4.43, 43.23], [-4.06, 4.43, 42.33], [-1.38, 2.68, 41.71], [-6.67, 2.68, 41.05], [-8.68, 4.43, 40.59], [-2.65, 0.93, 40.02], [-4.69, 2.68, 39.51], [-0.86, 2.68, 38.87], [-7.39, 4.44, 38.16], [-3.56, 4.42, 37.51], [-5.6, 2.68, 37.0], [-8.67, 2.69, 36.45], [-1.59, 4.42, 35.9], [-6.85, 4.43, 35.29], [-4.2, 2.73, 34.65], [-0.41, 2.65, 33.9], [-2.44, 4.41, 33.29], [-5.56, 0.93, 33.12], [-7.49, 2.61, 32.44], [-3.79, 2.52, 31.96]], "relaxed_positions_A": [[-2.32, 3.84, 6.75], [-3.69, 5.48, 6.74], [-4.53, 2.42, 8.21], [-4.27, 5.89, 8.15], [-0.84, 4.68, 8.54], [-0.44, 0.31, 8.36], [-2.69, 3.05, 9.42], [-3.14, 5.72, 9.4], [-2.05, 4.51, 9.66], [-1.81, 0.87, 10.03], [-1.36, 4.66, 11.12], [-4.49, 2.83, 11.22], [-0.04, 6.36, 11.68], [-3.17, 1.08, 11.85], [-2.72, 4.43, 12.79], [-2.51, 0.98, 13.33], [-1.38, 2.18, 13.45], [-1.86, 6.54, 13.6], [-4.14, 3.96, 14.32], [-3.65, 1.32, 14.48], [-0.23, 2.52, 14.59], [-0.45, 6.07, 15.13], [-0.93, 2.43, 16.06], [-2.37, 4.16, 16.17], [-2.18, 0.66, 16.74], [-3.62, 5.93, 16.84], [-4.1, 2.57, 17.77], [-4.32, 6.01, 18.31], [-0.9, 4.82, 18.43], [-0.41, 0.46, 18.58], [-2.69, 3.04, 19.3], [-3.18, 5.68, 19.45], [-2.04, 4.48, 19.57], [-1.83, 0.93, 20.11], [-1.35, 4.57, 21.04], [-4.45, 2.84, 21.14], [-0.1, 6.33, 21.71], [-3.2, 1.07, 21.82], [-2.72, 4.43, 22.75], [-2.51, 0.98, 23.29], [-1.38, 2.18, 23.4], [-1.86, 6.54, 23.55], [-4.14, 3.96, 24.28], [-3.65, 1.32, 24.43], [-0.23, 2.52, 24.55], [-0.45, 6.07, 25.09], [-0.94, 2.43, 26.01], [-2.34, 4.15, 26.15], [-2.07, 0.64, 26.8], [-3.54, 5.93, 26.73], [-4.05, 2.48, 27.74], [-4.23, 5.89, 28.2], [-0.68, 4.75, 28.73], [-0.35, 0.39, 28.83], [-2.27, 2.82, 29.04], [-3.12, 5.38, 29.28], [-1.97, 4.28, 29.64], [-2.74, 0.9, 30.08], [-1.67, 4.39, 31.26], [-0.67, 6.65, 31.27], [-6.87, 3.84, 6.75], [-8.24, 5.48, 6.74], [-9.08, 2.42, 8.21], [-8.83, 5.89, 8.15], [-5.39, 4.68, 8.54], [-4.99, 0.31, 8.36], [-7.24, 3.05, 9.42], [-7.69, 5.72, 9.4], [-6.6, 4.51, 9.66], [-6.36, 0.87, 10.03], [-5.91, 4.66, 11.12], [-9.04, 2.83, 11.22], [-4.59, 6.36, 11.68], [-7.72, 1.08, 11.85], [-7.27, 4.43, 12.79], [-7.06, 0.98, 13.33], [-5.93, 2.18, 13.45], [-6.41, 6.54, 13.6], [-8.69, 3.96, 14.32], [-8.2, 1.32, 14.48], [-4.78, 2.52, 14.59], [-5.0, 6.07, 15.13], [-5.48, 2.43, 16.06], [-6.92, 4.16, 16.17], [-6.73, 0.66, 16.74], [-8.17, 5.93, 16.84], [-8.66, 2.57, 17.77], [-8.87, 6.01, 18.31], [-5.45, 4.82, 18.43], [-4.97, 0.46, 18.58], [-7.24, 3.04, 19.3], [-7.73, 5.68, 19.45], [-6.6, 4.48, 19.57], [-6.38, 0.93, 20.11], [-5.9, 4.57, 21.04], [-9.0, 2.84, 21.14], [-4.65, 6.33, 21.71], [-7.75, 1.07, 21.82], [-7.27, 4.43, 22.75], [-7.06, 0.98, 23.29], [-5.93, 2.18, 23.4], [-6.41, 6.54, 23.55], [-8.69, 3.96, 24.28], [-8.2, 1.32, 24.43], [-4.78, 2.52, 24.55], [-5.0, 6.07, 25.09], [-5.48, 2.42, 26.01], [-6.93, 4.22, 26.06], [-6.68, 0.64, 26.74], [-8.26, 5.98, 26.85], [-8.62, 2.57, 27.63], [-8.77, 6.0, 28.4], [-5.34, 4.68, 28.2], [-4.84, 0.32, 28.63], [-7.05, 2.9, 29.04], [-7.47, 5.62, 29.32], [-6.45, 4.34, 29.38], [-9.05, 2.16, 30.42], [-5.75, 4.41, 30.84], [-6.41, 0.85, 30.29], [-4.51, 0.94, 45.13], [-0.89, 0.94, 44.65], [-2.72, 6.19, 44.02], [-5.79, 6.19, 43.53], [-7.89, 0.94, 43.26], [-4.09, 0.94, 42.36], [-1.41, 6.19, 41.74], [-6.7, 6.19, 41.08], [-8.71, 0.94, 40.62], [-2.68, 4.44, 40.05], [-4.72, 6.19, 39.54], [-0.89, 6.19, 38.9], [-7.42, 0.95, 38.18], [-3.59, 0.94, 37.54], [-5.63, 6.19, 37.03], [-8.7, 6.18, 36.48], [-1.64, 0.94, 36.03], [-6.9, 0.95, 35.38], [-4.27, 6.14, 34.64], [-0.48, 6.18, 33.92], [-2.55, 0.95, 33.54], [-5.61, 4.43, 32.81], [-7.46, 6.32, 32.42], [-3.8, 6.38, 31.91], [-4.51, 4.44, 45.13], [-0.89, 4.44, 44.65], [-2.72, 2.69, 44.02], [-5.79, 2.69, 43.53], [-7.89, 4.44, 43.26], [-4.09, 4.44, 42.36], [-1.41, 2.69, 41.74], [-6.7, 2.69, 41.08], [-8.71, 4.44, 40.62], [-2.68, 0.95, 40.05], [-4.72, 2.69, 39.54], [-0.89, 2.69, 38.9], [-7.42, 4.45, 38.18], [-3.59, 4.44, 37.54], [-5.63, 2.7, 37.03], [-8.7, 2.7, 36.47], [-1.64, 4.43, 35.92], [-6.89, 4.44, 35.32], [-4.3, 2.75, 34.64], [-0.45, 2.68, 33.91], [-2.52, 4.4, 33.27], [-5.61, 0.96, 33.09], [-7.59, 2.67, 32.44], [-3.89, 2.53, 31.82]], "largest_force_eV_per_A": 0.061}, "notes_on_the_results": {"warnings": ["The slab of Ag₂SiO₃ carries a field, by which its levels are put 0.17 eV lower at the interface than in its middle. The values are less sure for that.", "TaAs₂ has few states at its Fermi level, which its faces, strain or doping can therefore move, and it's calculated without spin–orbit coupling. On this k-mesh its slab shows a gap of 0.10 eV, within which that level is unsure, and the standard errors allow half of it.", "The joined cell has rearranged, moving an atom of Ag in Ag₂SiO₃ by 3.0 Å, and another search could end elsewhere.", "Alone, the slab of Ag₂SiO₃ has rearranged, moving an atom of Ag by 2.4 Å. Its bare levels are that slab's, and the work is measured against it."]}, "run_times": ["structure search with the learned potential PET-MAD and D3 (168 atoms): 431 s on 16 vCPUs (AMD EPYC).", "r²SCAN+rVV10 potentials and edges of a bulk crystal in our DFT code (24 atoms): 16 s on 16 vCPUs (AMD EPYC).", "HSE06 band edges of a bulk crystal in our DFT code (24 atoms): 9 s on 60 vCPUs (AMD EPYC).", "r²SCAN+rVV10 relaxation of a slab in our DFT code, 3 runs (48 to 168 atoms): 66 to 353 s each on 16 vCPUs (AMD EPYC, Intel Xeon).", "r²SCAN+rVV10 single point of a slab in our DFT code, 2 runs (120 to 168 atoms): 230 to 743 s each on 60 vCPUs (Intel Xeon).", "r²SCAN+rVV10 single point of a slab in our DFT code (48 atoms): 240 s on 16 vCPUs (Intel Xeon)."]}